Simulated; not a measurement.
{"formula": "Sc2InSn2", "space_group": "P4/mbm", "property": "orbital make-up of the electronic states", "method": {"name": "r²SCAN, with Löwdin's projections of the states", "program": "our DFT code", "known_error": "In our tests on 61 crystals, our DFT code and VASP agreed within 0.05 eV on a centre and 1 point on a share nine times in ten, but another choice of orbitals often changes a share by 10 to 60% of itself, and typically moves a centre by 0.1 eV, or by 0.3 for an early metal's d and 0.7 for a metal's p."}, "notes": ["Our DFT code projects the states on free atoms' orbitals, made orthogonal by Löwdin's method, and our own script averages over energy, so counts and shares are approximate.", "A shell's centre is the mean energy of the middle 80% of its filled states, over all its element's atoms, and its marks are the means around their 10% and 90% points. Its count includes its share of the bonds, so a formally empty shell has one too.", "Energies are from the Fermi level, and states are counted down to −17 eV. A shell may have gaps between its marks, so its centre is a mean and needn't be a level. Weight in a distant band can pull a mark far out, and the centre too.", "Densities of states are of both spins, and are converged to about 5%, except beside narrow peaks and in dips. Those at the Fermi level are averaged over about 0.1 eV, so beside a steep edge they take in its tail.", "The rest of the states lies in shells that aren't named, such as most elements' outer s, or in no orbital, as between the atoms. Most metals' empty p shells aren't projected on, so their neighbours' counts and shares take in part of that weight.", "The d shell of Sc is wide enough to take in part of the neighbours' states, so its weight in the filled states and at the Fermi level can be too high.", "These states are calculated without spin–orbit coupling, which would split In 5p and Sn 5p."], "structure": {"cell": {"a": 7.584, "c": 4.149}, "sites": [["Sc", "4g", 0.1718, 0.6718, 0], ["In", "2b", 0, 0, 0.5], ["Sn", "4h", 0.3669, 0.8669, 0.5]], "relaxed_in": "r²SCAN", "starting_structure": "a guess, made by putting other elements into a known structure and scaling its cell"}, "values": {"filled_shells": {"Sc 3d": {"electrons_per_atom": 1.9, "centre_eV": -1.81, "lower_mark_eV": -5.6, "upper_mark_eV": -0.2}, "In 5s": {"electrons_per_atom": 1.2, "centre_eV": -5.8, "lower_mark_eV": -9.3, "upper_mark_eV": -0.9}, "In 5p": {"electrons_per_atom": 2.2, "centre_eV": -3.59, "lower_mark_eV": -8.6, "upper_mark_eV": -1.0}, "Sn 5s": {"electrons_per_atom": 1.3, "centre_eV": -8.07, "lower_mark_eV": -10.1, "upper_mark_eV": -3.5}, "Sn 5p": {"electrons_per_atom": 3.0, "centre_eV": -3.2, "lower_mark_eV": -6.8, "upper_mark_eV": -1.1}}, "states_at_the_fermi_level_per_eV_per_atom": 0.62, "mean_states_per_eV_per_atom_in_ranges_from_the_fermi_level": {"−1.5 to 0 eV": 0.48, "−0.3 to 0 eV": 0.58, "0 to 0.3 eV": 0.55, "0 to 1.5 eV": 0.89}, "shares_at_the_fermi_level_percent": {"Sc 3d": 55, "Sn 5p": 18, "In 5s": 10, "In 5p": 6, "Sn 5s": 5, "the rest": 6}, "states_at_the_fermi_level_per_eV_per_atom_of_its_element": {"Sc 3d": 0.85, "In 5s": 0.3, "In 5p": 0.19, "Sn 5s": 0.071, "Sn 5p": 0.28}}, "ground_state": {"method": "r²SCAN", "program": "our DFT code", "energy_above_hull_meV_per_atom": 137, "magnetic_order": "none"}, "notes_on_the_results": {"notes": ["Within 1.5 eV of the Fermi level the density of states, per eV and atom and averaged over about 0.1 eV, is highest (1.20) at +0.80 eV. Within 1.5 eV of the Fermi level it is lowest (0.30) at −0.50 eV."]}, "run_times": {"this_property": ["Our DFT code, r²SCAN single point with density of states (10 atoms, 225 k-points, 1,296-point k-mesh for the density of states): 17 s on 16 vCPUs (AMD EPYC)."]}}